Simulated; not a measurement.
{"series": "Core-level shifts of the host's atoms around a guest on a site of Zr in Hf₀.₅Zr₀.₅O₂ in hafnia's polar orthorhombic form, with Hf and Zr in alternate (001) planes", "what_changes": "the guest and the charge, and with them at times the shape or the kind of site", "about": "These values are gathered from the members' own records, and the series may have further members that aren't given here. A pair of members is compared in the methods that have both. The methods disagree on it if two put it in opposite orders, each by more than any stated margin, and it's otherwise too close to tell if one is within that margin. Signs are counted likewise. A percentage is null where the mean size is within the margin. Agreement between methods doesn't show that they're right.", "quantities": [{"quantity": "the O 1s shift of any O that is bonded to H, or else of the defect's own O, or else of the one whose bonds it changes most, or if our count of bonds finds none, of the one within 5.5 Å that has the largest initial-state shift, against its own site in the perfect crystal (or, if it's on none, the mean of the sites), in eV", "methods_and_checks": ["Each is a ΔSCF shift in VASP, with a whole core hole, on r²SCAN's structure in a cell of 144 sites, and is positive for a higher binding energy. A small v is a vacancy. This method missed its lab check: r²SCAN's shifts of hosts' atoms were a mean 56% off those measured for the same bonds at surfaces, at interfaces and in films, mostly too large at charged defects and too small at neutral ones, and its shifts of guests were 89% off. That of Si–H in silicon had the wrong sign, and no metal's line was checked."], "members": [{"member": "Al_Zr(-1)", "note": "The O is on or near a site of its own, 2.0 Å from the nearest part of the defect, and has 1 Al at 2.04 Å, 2 Hf at 2.09 to 2.22 Å and 1 Zr at 2.37 Å.", "r²SCAN": -0.48, "HSE06": -0.52, "PBEsol": -0.47}, {"member": "La_Zr(-1)", "note": "The O is on or near a site of its own, 2.2 Å from the nearest part of the defect, and has 1 Hf at 2.01 Å, 1 Zr at 2.05 Å and 1 La at 2.22 Å.", "r²SCAN": -0.41, "HSE06": -0.43, "PBEsol": -0.38}, {"member": "Y_Zr(-1)", "note": "The O is on or near a site of its own, 2.2 Å from the nearest part of the defect, and has 1 Hf at 2.05 Å, 1 Zr at 2.08 Å and 1 Y at 2.15 Å.", "r²SCAN": -0.43, "HSE06": -0.45, "PBEsol": -0.41}], "agreement": {"margin": 0.1, "all methods": {"on_each_member's_sign": {"agree": 3, "disagree": 0}, "on_each_pair's_order": {"agree": 0, "disagree": 0, "too_close_to_tell": 3}}, "HSE06 against r²SCAN": {"on_each_member's_sign": {"agree": 3, "disagree": 0}, "on_each_pair's_order": {"agree": 0, "disagree": 0, "too_close_to_tell": 3}, "mean_difference": -0.0267, "mean_absolute_difference_as_percent_of_the_mean_size": 6.1, "mean_absolute_difference_in_changes_between_members_as_percent_of_their_mean_size": null}, "PBEsol against r²SCAN": {"on_each_member's_sign": {"agree": 3, "disagree": 0}, "on_each_pair's_order": {"agree": 0, "disagree": 0, "too_close_to_tell": 3}, "mean_difference": 0.02, "mean_absolute_difference_as_percent_of_the_mean_size": 4.5, "mean_absolute_difference_in_changes_between_members_as_percent_of_their_mean_size": null}}}, {"quantity": "the Hf 4f shift of the defect's own Hf, or else of the one whose bonds it changes most, or if our count of bonds finds none, of the one within 5.5 Å that has the largest initial-state shift, against its own site in the perfect crystal (or, if it's on none, the mean of the sites), in eV", "methods_and_checks": ["Each is a ΔSCF shift in VASP, with a whole core hole, on r²SCAN's structure in a cell of 144 sites, and is positive for a higher binding energy. A small v is a vacancy. This method missed its lab check: r²SCAN's shifts of hosts' atoms were a mean 56% off those measured for the same bonds at surfaces, at interfaces and in films, mostly too large at charged defects and too small at neutral ones, and its shifts of guests were 89% off. That of Si–H in silicon had the wrong sign, and no metal's line was checked. In our tests on a few gas molecules, this PAW file for Hf, with its frozen core, made Hf 4f shifts from the HfO₂ molecule's line about 0.3 eV (19%) larger than all-electron ΔSCF's in PySCF."], "members": [{"member": "La_Zr(-1)", "note": "The Hf is on or near a site of its own, 3.7 Å from the nearest part of the defect, and has 7 O at 2.01 to 2.32 Å. It was chosen for its initial-state shift.", "r²SCAN": -0.29, "HSE06": -0.3, "PBEsol": -0.28}, {"member": "Y_Zr(-1)", "note": "The Hf is on or near a site of its own, 3.7 Å from the nearest part of the defect, and has 7 O at 2.04 to 2.28 Å. It was chosen for its initial-state shift.", "r²SCAN": -0.24, "HSE06": -0.24, "PBEsol": -0.23}], "agreement": {"margin": 0.1, "all methods": {"on_each_member's_sign": {"agree": 2, "disagree": 0}, "on_each_pair's_order": {"agree": 0, "disagree": 0, "too_close_to_tell": 1}}, "HSE06 against r²SCAN": {"on_each_member's_sign": {"agree": 2, "disagree": 0}, "on_each_pair's_order": {"agree": 0, "disagree": 0, "too_close_to_tell": 1}, "mean_difference": -0.005, "mean_absolute_difference_as_percent_of_the_mean_size": 1.9, "mean_absolute_difference_in_changes_between_members_as_percent_of_their_mean_size": null}, "PBEsol against r²SCAN": {"on_each_member's_sign": {"agree": 2, "disagree": 0}, "on_each_pair's_order": {"agree": 0, "disagree": 0, "too_close_to_tell": 1}, "mean_difference": 0.01, "mean_absolute_difference_as_percent_of_the_mean_size": 3.8, "mean_absolute_difference_in_changes_between_members_as_percent_of_their_mean_size": null}}}]}